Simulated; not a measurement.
{"capacitor": "A film of tetragonal (P4mm) BaTiO₃ (001), 17 cation planes thick, ending in TiO₂, at the polar bulk's lattice, between VN(001) electrodes", "method": "Plane-wave PAW r²SCAN+rVV10 and HSE06 in VASP, in a shorted, periodic stack, from interfaces that the learned potential PET-MAD proposed.", "no_result": "The electrons didn't reach self-consistency. ", "run_times": ["search for an interface's structure with the learned potential PET-MAD, 2 runs (38 atoms): 25 to 27 s each on 8 vCPUs (AMD EPYC).", "first relaxation of a capacitor with the learned potential PET-MAD (63 atoms): 16 s on 8 vCPUs (AMD EPYC).", "PBEsol single points of a capacitor, and of a crystal that repeats its film's middle, in Quantum ESPRESSO (63 atoms): 481 s on 32 vCPUs (Intel Xeon)."]}